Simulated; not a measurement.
{"formula": "Sc7Rh3", "space_group": "P6_3mc", "property": "magnetic ground state among collinear orders", "method": {"name": "r²SCAN", "program": "dft", "known_error": "On metals with no moment on V to Ni or in an f shell in our tests, it told rightly whether a magnet has a net moment or is an antiferromagnet in 4 of 7, gave moments to 7 of 18 that have no magnetic order, and made weak magnets' moments several times too large. Its competing phases and elements may have used any of our builds. Put on one zero, their energies agreed within 0.13 meV per atom in nine of ten, but about one magnetic run in fifty ended in another state."}, "notes": ["The moments are spins alone, and a site's is that within a sphere whose radius is about 0.4 of its atom's shortest bond.", "A label such as Sc1 counts that element's sites, in the structure's order.", "The polarisation is averaged over about 0.1 eV."], "caution": "Some of these results are doubtful; see the notes after them.", "values": {"magnetic_order": "ferromagnetic", "kind_of_order_is_decided_in_this_method": true, "net_moment_μB_per_formula_unit": 0.3, "magnetisation_T": 0.017, "site_moments_μB": {"Sc1": 0.09}, "spin_polarisation_at_fermi_level_percent": 0, "list_of_orders": [{"order": "parallel spins", "energy_meV_per_magnetic_atom": 0}, {"order": "no moments", "energy_meV_per_magnetic_atom": 9.2}]}, "structure": {"cell": {"a": 9.134, "c": 5.741}, "sites": [["Sc", "2b", "1/3", "2/3", 0], ["Sc", "6c", 0.1252, 0.8748, 0.201], ["Sc", "6c", 0.4595, 0.5405, 0.4975], ["Rh", "6c", 0.1899, 0.8101, 0.7663]], "relaxed_in": "r²SCAN", "starting_structure": "a guess, made by putting other elements into another crystal's structure, and relaxing or resizing it with learned potentials"}, "ground_state": {"method": "r²SCAN", "program": "dft", "energy_above_hull_meV_per_atom": 34}, "notes_on_the_results": {"notes": ["By their coarse meshes of k-points, the list's energies can be several meV off.", "DFT often gives a metal weak moments that the real one lacks, so this one's may not be real.", "This is the lowest state found from seven collinear starts. The list's distances and energies, per magnetic atom, are from rougher runs with fewer k-points, on the structure relaxed from parallel spins. With the full k-points, and relaxed only where that promised a gain, the best other state lies 9.7 meV per magnetic atom higher. The atoms that count as magnetic here are 1/7 of the Sc."]}}